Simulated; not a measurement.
{"material": "amorphous Si₅₆Al₃₉Ti₅ oxide", "family": "silicate, aluminate and oxynitride glasses", "design": {"Al": 39, "Mg": 0, "Sr": 0, "La": 0, "Y": 0, "Sc": 0, "Ta": 0, "Ti": 5, "nitrogen": 0}, "nominal_atomic_percent": {"Si": 19.96, "Al": 13.9, "Ti": 1.78, "O": 64.35}, "method": "One small cell of this glass, which a learned potential quenched from the melt. r²SCAN in the DFT code relaxed the atoms without spin, in a cell whose volume the potential had set, and HSE06 was run on the result. A gap lies between a cell's highest filled and lowest empty levels at Γ, so tail and defect states count. The formation energy is from the elements' crystals and O₂ and N₂ molecules, with no correction. The quench is many orders of magnitude faster than any real melt's, and the glass has no hydrogen or pores, so a deposited film may be denser or lighter. This composition may crystallise or unmix when it is really melted.", "check_against_measurements": "None of these values has been checked against measurements.", "atoms_in_the_cell": {"Al": 12, "O": 52, "Si": 16, "Ti": 1}, "shows_crystalline_order": false, "formation_energy_ev_per_atom": -2.96, "r2scan_gap_ev": 3.063, "hse06_gap_ev": 4.458, "relaxation": {"converged": true, "steps": 7, "energy_change_ev": -0.135, "largest_force_left_ev_per_angstrom": 0.036}, "structure_from_the_learned_potential": {"cubic_cell_side_angstrom": 10.418, "positions_angstrom": {"Al": [[3.963, 3.469, 7.499], [10.085, 3.01, 4.375], [7.973, 2.183, 9.742], [8.862, 7.192, 4.344], [8.911, 1.537, 6.515], [6.591, 6.996, 5.634], [1.745, 1.682, 5.808], [2.439, 8.136, 10.122], [5.336, 2.873, 10.079], [9.074, 6.134, 7.383], [1.535, 5.241, 8.564], [6.717, 10.213, 9.589]], "O": [[0.413, 1.067, 10.02], [9.643, 3.649, 2.775], [3.366, 7.963, 6.991], [5.146, 6.223, 6.157], [3.963, 2.921, 9.111], [8.478, 0.343, 9.819], [2.506, 6.073, 5.414], [4.404, 8.978, 2.157], [6.254, 9.002, 0.244], [9.108, 6.63, 9.007], [10.031, 8.623, 10.373], [6.385, 8.691, 5.636], [0.827, 8.425, 6.746], [8.434, 10.298, 6.528], [1.437, 2.706, 1.383], [1.935, 8.823, 1.212], [10.165, 10.139, 4.29], [6.021, 2.408, 3.489], [6.857, 3.736, 9.438], [8.371, 2.347, 4.93], [0.454, 5.745, 7.137], [2.142, 10.349, 6.17], [2.909, 2.741, 6.392], [9.737, 0.074, 1.734], [7.729, 0.412, 3.321], [0.084, 2.058, 6.186], [6.261, 9.982, 7.954], [8.386, 7.069, 6.062], [0.21, 7.079, 4.658], [2.769, 0.628, 2.398], [1.289, 6.699, 9.691], [7.275, 6.363, 4.007], [5.34, 4.895, 3.291], [5.667, 3.523, 7.037], [1.23, 2.041, 4.01], [7.973, 4.834, 7.195], [0.281, 4.524, 4.92], [2.24, 9.344, 8.869], [7.579, 4.866, 1.78], [5.07, 3.388, 1.229], [5.971, 6.921, 1.717], [2.331, 8.866, 3.824], [3.17, 5.285, 7.749], [4.04, 7.53, 10.375], [9.863, 5.821, 0.958], [6.365, 1.437, 10.137], [1.042, 3.767, 9.353], [8.767, 8.367, 3.098], [3.418, 3.051, 3.176], [8.099, 2.343, 7.897], [9.311, 3.151, 0.278], [6.292, 0.858, 5.551]], "Si": [[3.625, 6.414, 6.57], [6.526, 5.761, 2.646], [2.215, 2.104, 2.69], [10.094, 6.979, 10.198], [9.858, 10.245, 0.148], [0.592, 2.652, 0.002], [5.155, 8.109, 0.976], [6.827, 9.988, 6.455], [9.057, 9.934, 3.088], [7.06, 1.517, 4.293], [2.223, 9.102, 7.303], [9.114, 4.44, 1.517], [4.943, 3.401, 2.798], [7.053, 3.7, 7.782], [0.925, 5.814, 5.503], [2.859, 9.422, 2.373]], "Ti": [[0.96, 8.995, 4.979]]}}, "structure_relaxed_by_dft": {"cubic_cell_side_angstrom": 10.418, "positions_angstrom": {"Al": [[3.981, 3.438, 7.48], [10.076, 3.011, 4.393], [7.944, 2.188, 9.727], [8.847, 7.203, 4.346], [8.911, 1.521, 6.515], [6.578, 6.991, 5.65], [1.748, 1.69, 5.813], [2.471, 8.156, 10.1], [5.312, 2.858, 10.079], [9.074, 6.14, 7.39], [1.547, 5.244, 8.561], [6.714, 10.198, 9.608]], "O": [[0.425, 1.078, 10.047], [9.621, 3.69, 2.794], [3.417, 7.994, 7.033], [5.132, 6.208, 6.159], [3.952, 2.906, 9.091], [8.49, 0.348, 9.802], [2.498, 6.123, 5.427], [4.43, 9.048, 2.096], [6.358, 8.955, 0.277], [9.106, 6.632, 9.021], [10.032, 8.63, 10.369], [6.387, 8.689, 5.641], [0.892, 8.374, 6.706], [8.43, 10.29, 6.543], [1.436, 2.751, 1.387], [1.953, 8.822, 1.196], [10.154, 10.018, 4.284], [6.024, 2.354, 3.456], [6.84, 3.719, 9.428], [8.369, 2.321, 4.924], [0.446, 5.744, 7.145], [2.136, 10.355, 6.174], [2.897, 2.782, 6.359], [9.709, 0.067, 1.741], [7.721, 0.358, 3.366], [0.081, 2.068, 6.174], [6.249, 9.982, 7.975], [8.385, 7.084, 6.07], [0.198, 7.073, 4.636], [2.748, 0.647, 2.349], [1.297, 6.712, 9.683], [7.268, 6.353, 4.023], [5.357, 4.848, 3.328], [5.678, 3.52, 7.023], [1.212, 2.034, 3.997], [7.963, 4.852, 7.196], [0.28, 4.526, 4.94], [2.214, 9.367, 8.857], [7.576, 4.907, 1.769], [5.052, 3.39, 1.232], [5.886, 6.899, 1.768], [2.383, 8.891, 3.8], [3.173, 5.305, 7.758], [4.081, 7.583, 10.333], [9.874, 5.841, 0.968], [6.363, 1.425, 10.152], [1.03, 3.77, 9.352], [8.725, 8.32, 3.043], [3.422, 3.032, 3.205], [8.102, 2.355, 7.889], [9.307, 3.165, 0.299], [6.281, 0.865, 5.586]], "Si": [[3.62, 6.446, 6.586], [6.508, 5.757, 2.664], [2.204, 2.118, 2.685], [10.109, 6.988, 10.192], [9.852, 10.253, 0.152], [0.583, 2.667, 0.018], [5.184, 8.12, 0.966], [6.822, 9.987, 6.477], [9.028, 9.884, 3.082], [7.044, 1.49, 4.31], [2.229, 9.102, 7.299], [9.109, 4.464, 1.518], [4.949, 3.371, 2.797], [7.051, 3.708, 7.783], [0.917, 5.826, 5.511], [2.884, 9.446, 2.336]], "Ti": [[1.014, 8.957, 4.94]]}}, "run_times": ["a learned potential's quench at 7 K/ps in LAMMPS, 4 melts to a run, 4 runs (401 atoms): 3,787 to 5,021 s each on 4 vCPUs (AMD EPYC).", "a learned potential's quench of 6 small cells in LAMMPS (81 atoms): 266 s on 4 vCPUs (AMD EPYC).", "r²SCAN relaxation, 6 runs (79 to 81 atoms): 35 to 63 s each on 16 vCPUs (Intel Xeon).", "r²SCAN single point, 6 runs (79 to 81 atoms): 6 to 15 s each on 16 vCPUs (Intel Xeon).", "HSE06 single point, 6 runs (79 to 81 atoms): 21 to 41 s each on 16 vCPUs (Intel Xeon)."]}